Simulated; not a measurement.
{"formula": "Y2MgZrO6", "space_group": "P2_1/c", "property": "effective masses", "method": {"name": "r²SCAN without spin–orbit coupling or phonons, as the bare bands' conductivity masses, averaged over each edge's carriers at 300 K", "program": "The DFT code and BoltzTraP2 26.3.1", "known_error": "In our tests against HSE06 with spin–orbit coupling, r²SCAN's mean masses were 8% off for the electrons of 12 semiconductors and 13% off for the holes of nine, which were mostly too light."}, "notes": ["A carrier's mass is the harmonic mean over directions.", "The distance to the next band is the least at one k-point, among the states within 0.1 eV of the edge.", "Coordinates of k are in the reciprocal axes of the conventional cell.", "The remaining notes are on the crystal's structure and ground state.", "The gap in r²SCAN is typically 20 to 30% too narrow, by our tests."], "values": {"electron_mass_mₑ": 1.5, "electron_masses_by_direction_mₑ": {"at 12° from the normal to the bc plane": 1.1, "along b": 1.3, "at 12° from c": 2.3}, "electron_density_of_states_mass_mₑ": 1.4, "effective_density_of_conduction_states_at_300_K_per_cm3": 4.2e+19, "conduction_bottom_at": "zone-boundary point k = (0.5, 0, 0)", "distance_to_the_next_conduction_band_eV": 0.19, "hole_mass_mₑ": 2.7, "hole_masses_by_direction_mₑ": {"at 3° from the normal to the ab plane": 1.2, "along b": 6.1, "at 3° from a": 10}, "hole_density_of_states_mass_mₑ": 3.9, "effective_density_of_valence_states_at_300_K_per_cm3": 1.9e+20, "valence_top_at": "Γ", "distance_to_the_next_valence_band_eV": 0.04}, "structure": {"cell": {"a": 5.408, "b": 5.687, "c": 9.517, "beta": 123.51}, "sites": [["Y", "4e", 0.2239, 0.0629, 0.7464], ["Mg", "2a", 0, 0, 0], ["Zr", "2d", 0.5, 0, 0.5], ["O", "4e", 0.1273, 0.1948, 0.4361], ["O", "4e", 0.2343, 0.6977, 0.4281], ["O", "4e", 0.3825, 0.0566, 0.252]], "relaxed_in": "r²SCAN", "starting_structure": "a guess, made by putting other elements into a known structure and scaling its cell"}, "ground_state": {"method": "r²SCAN", "program": "dft", "energy_above_hull_meV_per_atom": 51, "magnetic_order": "none"}, "run_times": {"this_property": ["r²SCAN single point with band energies, 5 runs (20 atoms, 36 k-points): from 10 s (bands at 74 k-points) to 20 s (bands at 295 k-points) on 16 vCPUs (AMD EPYC), summing to 82 s.", "BoltzTraP2, band interpolation and Boltzmann transport (20 atoms, 11 bands, 585 irreducible k-points): 14 s on 4 vCPUs (AMD EPYC).", "Together these used 23 vCPU-minutes."]}}